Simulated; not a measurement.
{"film": "amorphous In–Ga–Zn oxide (In:Ga:Zn = 2:3:1)", "defect": "one added Cl", "series": "Added Cl atoms in amorphous In–Ga–Zn oxide (In:Ga:Zn = 2:3:1), from site to site", "method": "Plane-wave PAW DFT in our DFT code, at the one k-point (¼, ¼, ¼) and at the film's own fixed lattice. r²SCAN found the structures, with the middle of a smooth cutoff at 330 eV in the searches and then at 540 eV. HSE06, DD-PBE0 and HISS are single points at those structures, at 510 eV. DD-PBE0 has 1/ε∞ = 0.282 of exact exchange, by the film's calculated ε∞, and HISS is a double range-separated hybrid. An even number of electrons was relaxed without spin, and then tested for a lower magnetic state in r²SCAN, but not in the hybrids. \"HSE06, relaxed\" is no single point, but has each structure converged again in HSE06. At each charge DFT relaxed starting structures about the site. Where a first round of those gave a form of the wanted sort, with an even number of electrons, a learned potential proposed more. The lowest form of that sort was taken, which needn't be the lowest in the cell. Where hops were searched, it then settled, step by step, into any lower minimum that it reaches with its charge kept, either over less than 0.2 eV or, if that minimum is no hop away, by a way no higher than its lowest hop. The film wasn't annealed about it. Only the ion Cl⁻ was searched, between the film's atoms or in the place of an O that it pushes out. The first starts lay within about 3.5 Å of the chosen O, and were followed wherever they relaxed to. A hop moves the defect by over 1.5 Å, or changes which anions are bonded to each other. It keeps its charge all the way, and in r²SCAN has a barrier back of at least 0.15 eV. Ways on which the charge leaves for a band weren't aimed at, and don't count. A move of under 2.5 Å counts only if the ion both loses a metal and gains one. Changing places with an O was hardly searched. A hop may only cross the void that it's in, and leaving that can take several times as much, so the lowest doesn't show how mobile it is. A hop's barrier is r²SCAN's highest saddle over the start, with no zero-point energy or correction for images. Where it has several, those within 0.1 eV of that one were tested too, and some lower ones, as where its prefactor is large. Its rate adds the waiting time over any of them that lengthens the wait by a quarter or more in some method. An untested one may still be the slowest. A rate is along that one way, and counts no time in any minimum but the start. A hop's end may fall further. A single hop may be undone, so these aren't the activation energies of diffusion. Climbing-image nudged elastic bands (NEBs) ran towards the likeliest neighbouring minima. A saddle was sought at each hump, and any that converged was relaxed down both sides, until saddles, or NEBs with no hump, joined the two ends, or a few rounds had run. The lowest hops found are given, with each sort of end in turn. Rates are from harmonic transition-state theory with quantum modes and no thermal expansion, times Skodje and Truhlar's tunnelling factor for a parabolic barrier. A prefactor is one saddle's rate divided by exp(−barrier/kT), so it includes the zero-point energy, which the barrier leaves out. Every method's rate has r²SCAN's prefactor, in which any other mode within 15 cm⁻¹ of zero counts as 15. The modes are the whole cell's, at the lower cutoff. Structures and charges are r²SCAN's. A way that was still unjoined after a few rounds of NEBs was dropped, unless those put it under every joined hop, in which case more were run. In, Ga and Zn count as bonded to O, F or N within 2.65, 2.35 and 2.5 Å, and to Cl within 0.35 more. Two anions are bonded within 2.1 Å, or 2.3 with Cl. A metal's count of O leaves out an added O₂. Its bond to O is broken or made if it passes that length by 0.15 Å on both sides.", "film's_making": "The film is modelled by 8 cubic, periodic and stoichiometric cells of 174 atoms, with no surface and no hydrogen of their own. A learned potential cooled each from a melt, at 10 K/ps from 1,900 to 700 K, at no pressure. r²SCAN relaxed the cells to zero pressure, though a cube keeps a shear stress of about 1 GPa, and aged them: it put a vacancy (neutral, and +2) or a proton at each O, or a hydride beside each metal atom, relaxed, undid that and relaxed again, and kept any form that was over 0.04 eV lower with no O–O or metal–metal bond. A wider search can still find lower ones. A sputtered or ALD film isn't made so, and its structure may differ.", "known_errors": "At 14 sites of seven such defects in two compositions, r²SCAN's search was repeated with about twice the starts and paths. Two, of F and Cl in an O's place, found lower starts and hadn't ended. Of the others' 14 lowest barriers, eight stayed within 0.05 eV, and six fell, by 3 to 23%, so a lower hop is often missed. Converged again in cells four times as large, in r²SCAN at the lower cutoff, 13 barriers moved by 0.06 eV (root mean square; 4% of their mean), and one of them by about 20%. Another, which moves 26 atoms, didn't converge there. At the same structures, 94 r²SCAN barriers, none of them O₂'s, differed in VASP by 0.05 eV (root mean square; 4% of their mean), and the oxide ion's by 9%. Against the RPA at the same structures, 131 barriers of F, Cl, N₂ and the oxide ion differed by 8% in r²SCAN, 4% in HSE06, 5% in DD-PBE0 and 14% in HISS (root mean squares, over their mean of 1.3 eV). These defects' prefactors weren't tested, and nor was the harmonic approximation.", "lab_check": "We know of no measured barrier or rate that is surely this defect's, so these values are unchecked.", "cell": {"atoms": "In24 Ga36 Zn12 O102", "side_Å": 12.98, "film's_density_g/cm³": 5.81}, "site": "cell 7, site 124, an O that was chosen at random, apart from its cell's others", "charges": [{"charge": "−1", "start": {"it_is": "a chloride ion", "its_anions": [{"atom": "Cl", "its_metals_(and_how_many_O_each_has)": "In at 2.54 Å (4 O), Ga at 2.56 Å (4 O)", "Bader_charge_e": -0.67}]}, "search": "21 relaxations at neighbouring places, 32 NEBs and 29 saddles, some of which may be the same", "hops": [{"hop": "Cl moves to another place", "its_move_Å": 1.7, "its_metals": {"kept": "In", "lost": "Ga", "gained": "InZn"}, "saddles_on_the_way": 1, "film's_change": {"furthest_move": "O by 2.64 Å", "move_over_0.5_Å": "3 O, 1 Cl, 1 In and 1 Ga", "bonds_broken": "2 In–O and 1 Ga–O", "bonds_made": "2 In–O and 3 Ga–O"}, "saddle": {"its_unstable_mode_moves_most": "O", "its_anions": [{"atom": "Cl", "its_metals_(and_how_many_O_each_has)": "Zn at 2.44 Å (4 O), In at 2.78 Å (4 O), In at 2.79 Å (5 O)", "Bader_charge_e": -0.7}], "moving_O's_metals": "Ga at 1.76 Å (4 O), In at 2.02 Å (4 O)", "atoms_within_3.5_Å_of_the_moving_O_xyz": "O 0.00 0.00 0.00; Ga -0.28 -0.80 1.54; In -0.14 1.49 -1.36; O 1.24 0.34 -2.47; O -0.53 -2.45 -1.24; O 1.46 -1.41 2.01; O -2.01 0.76 -1.97; O 2.83 0.84 0.09; O -1.30 -2.34 1.40; Cl -0.44 2.80 1.07; Ga 2.70 -0.19 -1.47; In -2.31 -1.29 -1.60; Ga 2.60 -0.06 1.67; O -0.83 0.00 3.03", "imaginary_wavenumber_cm⁻¹": 106}, "end": {"it_is": "a chloride ion", "its_anions": [{"atom": "Cl", "its_metals_(and_how_many_O_each_has)": "Zn at 2.47 Å (4 O), In at 2.63 Å (4 O), In at 2.71 Å (5 O)", "Bader_charge_e": -0.69}]}, "end_over_the_start_eV": {"r²SCAN": 0.8, "HSE06": 0.91, "DD-PBE0": 0.97, "HISS": 1.22, "HSE06, relaxed": 0.9}, "barrier_eV": {"r²SCAN": 1.32, "HSE06": 1.42, "DD-PBE0": 1.46, "HISS": 1.61, "HSE06, relaxed": 1.39}, "barrier's_range_across_methods": {"eV": 0.28, "percent_of_their_mean": 20}, "zero-point_change_eV": -0.06, "rates": {"100 °C": {"prefactor_THz": 140.0, "log10_of_the_rate_per_second": {"r²SCAN": -3.7, "HSE06": -5.0, "DD-PBE0": -5.5, "HISS": -7.5, "HSE06, relaxed": -4.7}, "range_in_decades": 3.8}, "250 °C": {"prefactor_THz": 120.0, "log10_of_the_rate_per_second": {"r²SCAN": 1.3, "HSE06": 0.4, "DD-PBE0": 0.0, "HISS": -1.4, "HSE06, relaxed": 0.6}, "range_in_decades": 2.7}, "400 °C": {"prefactor_THz": 110.0, "log10_of_the_rate_per_second": {"r²SCAN": 4.1, "HSE06": 3.4, "DD-PBE0": 3.1, "HISS": 2.0, "HSE06, relaxed": 3.6}, "range_in_decades": 2.1}}}, {"hop": "Cl moves to another place", "its_move_Å": 3.21, "its_metals": {"kept": "Ga", "lost": "In", "gained": "Zn2"}, "saddles_on_the_way": 1, "film's_change": {"furthest_move": "Cl by 3.21 Å", "move_over_0.5_Å": "1 Cl, 5 O, 2 Zn and 1 In", "bonds_broken": "1 In–O, 1 Ga–O and 3 Zn–O", "bonds_made": "2 In–O, 1 Ga–O and 1 Zn–O"}, "saddle": {"its_unstable_mode_moves_most": "Cl", "its_anions": [{"atom": "Cl", "its_metals_(and_how_many_O_each_has)": "Ga at 2.29 Å (4 O), Zn at 2.30 Å (4 O), Ga at 2.54 Å (4 O)", "Bader_charge_e": -0.67}], "atoms_within_3.5_Å_of_the_moving_Cl_xyz": "Cl 0.00 0.00 0.00; Ga -0.77 -1.76 -1.25; Zn -1.64 1.47 0.68; Ga 2.21 -0.86 -0.90; O 0.02 2.55 0.70; O 1.08 -2.31 -0.83; O 2.70 0.69 0.15; O -2.37 -1.61 -0.13; O -1.51 0.65 2.49; Zn -1.93 -1.36 1.82; Ga 1.80 2.36 0.33; O -1.20 -0.82 -2.76; O -3.16 1.02 -0.40; O 2.23 0.02 -2.55; O 2.09 -1.73 2.17", "imaginary_wavenumber_cm⁻¹": 83}, "end": {"it_is": "a chloride ion", "its_anions": [{"atom": "Cl", "its_metals_(and_how_many_O_each_has)": "Zn at 2.41 Å (4 O), Zn at 2.41 Å (3 O), Ga at 2.61 Å (4 O)", "Bader_charge_e": -0.68}]}, "end_over_the_start_eV": {"r²SCAN": 1.78, "HSE06": 1.78, "DD-PBE0": 1.81, "HISS": 1.98, "HSE06, relaxed": 1.78}, "barrier_eV": {"r²SCAN": 2.26, "HSE06": 2.44, "DD-PBE0": 2.5, "HISS": 2.78, "HSE06, relaxed": 2.45}, "barrier's_range_across_methods": {"eV": 0.52, "percent_of_their_mean": 21}, "zero-point_change_eV": -0.08, "rates": {"100 °C": {"prefactor_THz": 67.0, "log10_of_the_rate_per_second": {"r²SCAN": -16.7, "HSE06": -19.1, "DD-PBE0": -20.0, "HISS": -23.7, "HSE06, relaxed": -19.3}, "range_in_decades": 7.0}, "250 °C": {"prefactor_THz": 45.0, "log10_of_the_rate_per_second": {"r²SCAN": -8.1, "HSE06": -9.9, "DD-PBE0": -10.5, "HISS": -13.1, "HSE06, relaxed": -9.9}, "range_in_decades": 5.0}, "400 °C": {"prefactor_THz": 38.0, "log10_of_the_rate_per_second": {"r²SCAN": -3.3, "HSE06": -4.7, "DD-PBE0": -5.2, "HISS": -7.2, "HSE06, relaxed": -4.8}, "range_in_decades": 3.9}}}], "barriers_of_the_other_hops_that_were_found,_in_r²SCAN_at_the_lower_cutoff_eV": [2.35, 2.56], "notes": ["r²SCAN's search also met a minimum 0.11 eV under the start, with the defect 4.0 Å away and 4 of the atoms moved by over 0.5 Å."]}], "note_on_the_runs": "A run of rough relaxations has up to four, with the time of all and the steps of the longest.", "run_times": ["rough r²SCAN relaxations of a search, in our DFT code, 6 runs (175 atoms): 204 to 737 s each on 4 vCPUs (AMD EPYC, AMD EPYC 9755).", "rough r²SCAN bands, with their saddles and descents, in our DFT code, 32 runs (175 atoms): 305 to 8,052 s each on 4 vCPUs (AMD EPYC, AMD EPYC 9755, Intel Xeon).", "r²SCAN saddle search and single point, in our DFT code, 2 runs (175 atoms): 231 to 308 s each on 8 vCPUs (AMD EPYC, AMD EPYC 9755).", "single points in HSE06, DD-PBE0, HISS, with the search for lower states, in our DFT code, 4 runs (175 atoms): 41 to 54 s each on one H100.", "HSE06 saddle search and single point, in our DFT code, 2 runs (175 atoms): 33 to 37 s each on one H100.", "r²SCAN relaxation and single point, in our DFT code, 2 runs (175 atoms): 241 to 259 s each on 8 vCPUs (AMD EPYC 9755).", "HSE06 relaxation and single point, in our DFT code, 2 runs (175 atoms): 23 to 25 s each on one H100.", "the whole cell's rough r²SCAN force constants, by finite differences, in our DFT code, 3 runs (175 atoms): 186 to 217 s each on one H100."]}